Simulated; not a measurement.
{"property": "local vibrational modes of a defect", "host": "4H-SiC", "formula": "SiC", "defect": "B on a site of Si paired with an interstitial H", "symbol": "B_Si–H_i", "charge": "0", "space_group_of_the_host": "P6_3mc", "series": ["Local modes of an interstitial H paired with another defect, in 4H-SiC", "Local modes of B_Si–H_i in 4H-SiC, by charge", "Local modes of B_Si–H_i(0) across hosts"], "method": "Every value is calculated by DFT, and not measured, in the plane-wave PAW program VASP 6.6.1, and is in the meta-GGA r²SCAN unless it's under another method's name. The cell has 160 sites, on the lattice of r²SCAN in our DFT code, with one mean-value k-point, a cutoff of 500 eV and the PAW files B_GW, C_GW_new, H_GW and Si. Each run began with a rough one in PBEsol. The form and spin that it starts from were the lowest at this charge in HSE06, in a search of many sites, shapes and spins in our DFT code, on an earlier build, in which this charge is stable for some Fermi levels. That leaves out states whose carrier spreads into the host's bands. Such a search misses a lower form in about 4% of cases. r²SCAN relaxed that start, and moved each light atom (H#1 and B#2) by ±0.02 Å along three axes. The other force constants began as the perfect supercell's in r²SCAN, with guessed springs for new bonds. Those that a local mode needs were then calculated, by further moves along it, until at least 95% of it lay along calculated moves. That analysis is by our own code. To compare methods, r²SCAN, the screened hybrid HSE06 and the GGAs PBEsol and RPBE were each set to relax the defect in a cell of 96 sites with one k-point, and to move it there along the highest of those modes, up to three (only the highest of a degenerate set), allowing for a small change in their shape. All keep that one lattice. Each method's own would change its values. A stretch's anharmonic levels solve Schrödinger's equation on r²SCAN's curve along that mode alone. That leaves out its coupling to bends, rotation and the neighbours' own motion, which matters most for H between two atoms or in a strong hydrogen bond. There is no dispersion term, spin–orbit coupling, temperature or zero-point expansion of the lattice.", "lab_check": "For modes of H, r²SCAN passed a check against 43 measured lines, mostly stretches, in Si, Ge, III–V and II–VI compounds and oxides. Taking the anharmonic fundamental where one is given, it was 3.3% off on average and 12% at worst, and its changes between defects in one host were 15% off, with the right sign in all 61 that were over 3%. Ten of those stretches have only a harmonic value, which was 5% too high on average. With the same anharmonic shifts, HSE06 was about 4% off (mostly too high), PBEsol 6% (mostly too low) and RPBE 3%. For modes of heavier atoms, r²SCAN passed a check against 45 measured lines in semiconductors, with none in an oxide. It found no mode for one. Its harmonic values of the rest were 2.0% off on average and 9% at worst, and its changes between defects in one host were 8% off, with the right sign in 269 of the 270 that were over 3%. HSE06 was about 2% off, and PBEsol and RPBE 3 to 4% too low. Over both H and heavier atoms, 45 isotope shifts were 4.6% off. Most of the measured lines were read in abstracts, reviews and tables, and no mode in a gap of the host's bands was among them.", "known_error": "Most defects' modes in such crystals differ by under 3% between this cell and a smaller one. But among those for which the smaller was given up, as here, they differed by up to 15%, and no cell larger than this one was tried. Harder PAW files at 950 eV changed 115 defects' modes by 0.5% on average and 7% at most. Moving every atom changed three defects' by at most 0.2%. A mode near a band's edge can count as local in one cell and not in another, and one can be missed if it's weakly localised, above all in a gap, or if it lies mostly on a displaced neighbour. Under 1,000 cm⁻¹ HSE06's values, which come from its forces, are now and then rough. ", "definitions": "A local mode here lies outside the perfect crystal's phonon bands (over 1% above their top, or in a gap and 2.5% clear of them), and has at least 30% of its kinetic energy on the light atoms and their neighbours. The defect's other atoms may have modes of their own, which are given apart, and only where they were calculated and lie over 2% above the bands. The point group is that of the atoms within about 3 Å of the defect, to 0.05 Å. Modes that it makes degenerate are given as one, at their mean, since the cell's shape and its k-points can split them, and can lower the point group too. Wavenumbers are harmonic unless they're called anharmonic, and are for each element's commonest isotope. Whether a mode shows in infrared absorption or Raman scattering isn't calculated. A light atom's force constants and own wavenumbers are with every other atom held, along its three principal axes, and aren't lines of a spectrum. Its quartiles are those of the wavenumbers among which its kinetic energy along that axis is shared once all atoms move. Inside the host's bands these are rough, since they rest mostly on the perfect crystal's force constants, and are no sharp lines. A small v is a vacancy.", "notes": ["A smaller cell, of 96 sites, was tried first and given up. A light atom's bond came out 0.5% off the search's.", "PBEsol has no value for a mode that may mix strongly with others in that method, or that it found unstable."], "structure_in_r²SCAN": {"shape": "One H lies between the sites, with 1 C at 1.09 Å. One B lies 0.51 Å from a 4-fold site of Si, with 1 H at 1.56 Å and 3 C at 1.65 Å. Those two atoms are 1.56 Å apart.", "point_group": "C3v", "atoms_Å": {"H#1": "0.000 0.000 0.000", "B#2": "-0.007 -0.008 -1.562", "C#3": "-0.006 -0.007 1.091", "C#4": "-0.005 -1.651 -1.705", "C#5": "-1.429 0.815 -1.704", "C#6": "1.416 0.813 -1.703", "Si#7": "-0.005 -1.811 1.528", "Si#8": "-1.567 0.894 1.527", "Si#9": "1.556 0.894 1.531"}, "largest_force_left_eV/Å": 0.009}, "electrons_in_r²SCAN": {"net_spin_μB": 0, "least_gap_within_one_spin_at_the_k_point_eV": 2.9, "energies_of_other_net_spins_above_it_unrelaxed_with_96_sites_and_one_k_point_eV": {"2 μB": 2.75}}, "top_of_the_host's_phonon_bands_in_r²SCAN": "956 cm⁻¹, from the force constants of a perfect cell of 160 sites. Those lack the long-range field of the longest longitudinal optical waves, which may lie higher, or in a gap. Without that field a gap among the optical bands can also close, and a mode in it then isn't listed.", "local_modes": [{"r²SCAN_wavenumber_cm⁻¹": 3065, "degeneracy": 1, "lies": "220% above the host's phonon bands", "motion": "It mainly stretches C#3–H#1.", "shares_of_its_kinetic_energy": {"H#1": 0.94, "C#3": 0.06}, "moves_for_a_longest_of_1": {"H#1": "0.00 0.00 -1.00", "C#3": "0.00 0.00 0.07"}, "changes_of_bonds_with_those_moves": {"H#1–C#3": 1.07, "H#1–B#2": -1.0}, "direction_of_H#1's_move": "0° from the c axis", "isotopes_in_r²SCAN": [{"change": "D in place of H at H#1", "wavenumber_cm⁻¹": 2235, "shift_cm⁻¹": -830.1, "ratio_of_H's_to_D's": 1.371}, {"change": "¹³C in place of ¹²C at C#3", "wavenumber_cm⁻¹": 3058, "shift_cm⁻¹": -7.0}], "anharmonic_in_r²SCAN": {"fundamental_cm⁻¹": 2979, "change_from_the_harmonic_%": -2.8, "first_overtone_cm⁻¹": 5895, "fundamental_with_D_cm⁻¹": 2187, "ratio_of_H's_to_D's": 1.362, "change_in_C#3–H#1_in_Å_and_energy_in_eV": ["-0.277 2.206", "-0.138 0.403", "0.000 0.000", "0.138 0.241", "0.277 0.793", "0.415 1.562"], "notes": ["Of the terms that are left out, the neighbours' giving way to its mean pull would by itself lower it by roughly 1%."]}, "by_method_with_96_sites_and_one_k_point_cm⁻¹": {"r²SCAN": 3070, "HSE06": 3148, "PBEsol": 2992, "RPBE": 3025}, "methods'_range_as_%_of_their_mean": 5.1}, {"r²SCAN_wavenumber_cm⁻¹": 672, "degeneracy": 1, "lies": "in the gap between the host's phonon bands, from 627 to 740 cm⁻¹", "shares_of_its_kinetic_energy": {"C#3": 0.48, "B#2": 0.09, "Si#9": 0.08, "Si#8": 0.05, "H#1": 0.05, "Si#7": 0.04}, "moves_for_a_longest_of_1": {"H#1": "0.27 0.48 0.83", "B#2": "0.01 0.01 -0.42", "C#3": "0.02 0.03 0.93", "C#4": "0.00 0.14 0.04", "C#5": "0.08 -0.04 0.03", "Si#7": "0.00 0.11 -0.12", "Si#8": "0.11 -0.07 -0.16", "Si#9": "-0.13 -0.08 -0.19"}, "changes_of_bonds_with_those_moves": {"H#1–C#3": 0.1, "H#1–B#2": 1.26, "B#2–C#5": -0.13, "B#2–C#4": -0.16}, "isotopes_in_r²SCAN": [{"change": "D in place of H at H#1", "wavenumber_cm⁻¹": 660, "shift_cm⁻¹": -11.3, "ratio_of_H's_to_D's": 1.017}, {"change": "¹⁰B in place of ¹¹B at B#2", "wavenumber_cm⁻¹": 676, "shift_cm⁻¹": 3.9}, {"change": "¹³C in place of ¹²C at C#3", "wavenumber_cm⁻¹": 660, "shift_cm⁻¹": -11.6}], "by_method_with_96_sites_and_one_k_point_cm⁻¹": {"r²SCAN": 676, "HSE06": 676, "PBEsol": 663, "RPBE": 668}, "methods'_range_as_%_of_their_mean": 1.9}, {"r²SCAN_wavenumber_cm⁻¹": 656, "degeneracy": 2, "split_in_this_cell_into_cm⁻¹": [657, 654], "lies": "in the gap between the host's phonon bands, from 627 to 740 cm⁻¹", "motion": "H#1 moves across its bond to C#3: a bend, or wag.", "shares_of_its_kinetic_energy": {"H#1": 0.41, "Si#7": 0.06, "Si#8": 0.05, "C#6": 0.04, "C#5": 0.04, "C#4": 0.04, "Si#9": 0.04}, "isotopes_in_r²SCAN": [{"change": "D in place of H at H#1", "no_value": "It then mixes with other modes, or no longer counts as local."}], "by_method_with_96_sites_and_one_k_point_cm⁻¹": {"r²SCAN": 647, "HSE06": 649, "RPBE": 631}, "methods'_range_as_%_of_their_mean": 2.8}], "light_atoms_in_r²SCAN": [{"atom": "H#1", "neighbours_Å": {"C#3": 1.091}, "principal_axes": [{"axis": "0.00 0.00 1.00", "force_constant_eV/Å²": 32.8, "own_wavenumber_cm⁻¹": 2975, "quartiles_cm⁻¹": [3060, 3060, 3060]}, {"axis": "0.73 0.68 0.01", "force_constant_eV/Å²": 1.43, "own_wavenumber_cm⁻¹": 620, "quartiles_cm⁻¹": [530, 650, 660]}, {"axis": "-0.68 0.73 0.00", "force_constant_eV/Å²": 1.41, "own_wavenumber_cm⁻¹": 616, "quartiles_cm⁻¹": [530, 650, 660]}], "harmonic_zero_point_energy_saved_by_D_meV": 74}, {"atom": "B#2", "neighbours_Å": {"H#1": 1.562, "C#6": 1.649, "C#5": 1.649, "C#4": 1.649}, "principal_axes": [{"axis": "-0.77 0.64 0.00", "force_constant_eV/Å²": 21.2, "own_wavenumber_cm⁻¹": 723, "quartiles_cm⁻¹": [510, 740, 900]}, {"axis": "0.64 0.77 0.01", "force_constant_eV/Å²": 21.1, "own_wavenumber_cm⁻¹": 722, "quartiles_cm⁻¹": [520, 740, 900]}, {"axis": "0.00 -0.01 1.00", "force_constant_eV/Å²": 15.3, "own_wavenumber_cm⁻¹": 616, "quartiles_cm⁻¹": [550, 620, 620]}]}], "bonds_by_method_with_96_sites_and_one_k_point_Å": {"H#1–C#3": {"r²SCAN": 1.091, "HSE06": 1.087, "PBEsol": 1.104, "RPBE": 1.097}, "B#2–H#1": {"r²SCAN": 1.552, "HSE06": 1.566, "PBEsol": 1.543, "RPBE": 1.544}}, "host_crystal": {"primitive_cell_Å": ["3.0779 0.0000 0.0000", "-1.5390 2.6655 0.0000", "0.0000 0.0000 10.0772"], "supercell_matrices": {"160 sites": [[0, 4, 0], [2, -1, -1], [-5, -2, 0]], "96 sites": [[4, 2, 0], [-2, 2, 0], [1, 2, 1]]}}, "run_times": ["r²SCAN relaxation, force constants and local modes, in VASP, in the small cell (97 atoms): 4,822 s on 16 vCPUs (Intel Xeon).", "r²SCAN relaxation, force constants and local modes, in VASP, in the main cell (161 atoms): 5,343 s on 16 vCPUs (Intel Xeon).", "r²SCAN relaxation and displacements, in VASP, in the small cell (97 atoms): 618 s on 16 vCPUs (AMD EPYC).", "HSE06 relaxation and displacements, in VASP, in the small cell (97 atoms): 1,615 s on 32 vCPUs (AMD EPYC).", "PBEsol relaxation and displacements, in VASP, in the small cell (97 atoms): 249 s on 16 vCPUs (Intel Xeon).", "RPBE relaxation and displacements, in VASP, in the small cell (97 atoms): 193 s on 16 vCPUs (AMD EPYC).", "r²SCAN single point at another spin, in VASP, in the small cell (97 atoms): 158 s on 16 vCPUs (AMD EPYC)."]}